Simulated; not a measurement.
{"reaction": "Cu(Me-amd) + Al(CH3)3 → Cu(CH3) + Al(Me-amd)(CH3)2", "what": "Exchange of ligands in the gas: Me-amd on Cu changes places with CH3 on the Al of Al(CH3)3.", "abbreviations": {"Me-amd": "N,N'-dimethylacetamidinate, C4H9N2"}, "about": "One reaction of two uncharged molecules in the gas. The first is a precursor for atomic layer or chemical vapour deposition, a fragment of one or the product of its earlier exchanges, and the other a co-reactant, etchant, by-product or radical that it may meet. Such reactions run where doses overlap, and are only analogues of those on a surface. The reaction was listed by rule, so the same pair may react faster in another way, and its molecules may never have been made. Each is taken as a monomer, though some, such as BH3 and many of Al's, dimerise. Formulas show which atoms are joined, and no multiple bonds.", "method": {"program": "PySCF 2.15.1, in Gaussian basis sets with density fitting. Elements beyond Kr have scalar-relativistic core potentials, and lighter ones no relativity.", "search": "The learned potential OrbMol-v2 searched each molecule's shapes, conformers and spins. It sought the path from random guesses with the bonds half made, and by drawing the free molecules together, and followed each saddle down on both sides. Isomers of one complex are taken to interconvert freely.", "structures": "The lowest few forms of each molecule and the lowest path's saddles were relaxed in ωB97X-D3(BJ), in def2-TZVP with def2-SVP on C and H. So were that path's intermediates, and the reactants' complex and the deepest one where the potential binds them by over 34 kJ/mol, in one whole spin. That functional also gave the harmonic vibrations (by finite differences), the dipoles, the Mayer bond orders and the Hirshfeld charges, whose free atoms are spherical, spin-restricted Hartree–Fock ones.", "energies": "Single points on those structures in def2-TZVPD, with no counterpoise correction. ωB97M-V is the main method, and each molecule has the spin that is lowest in it. Open shells are unrestricted, and so is a singlet saddle, pair's complex or molecule with a partly filled d shell, where ωB97X-D3(BJ) finds that lower. Those states were tested for stability only in that functional, from which the others start. The d⁰ molecules of Cr, Ru and Os were tested too, unless a doubt says otherwise, but are taken as open shells only where all four functionals prefer that by 8 kJ/mol or more, since exact exchange favours it. Other singlet molecules are restricted and untested. r²SCAN has no exact exchange, and usually puts barriers too low. Spin–orbit coupling is left out, but for the levels of free O, OH and halogen atoms, which are from separate first-order PBE0 runs in our DFT code.", "CCSD(T)": "On restricted Hartree–Fock orbitals with a frozen core, in def2-TZVPP, plus MP2's change on going to def2-QZVPP. It isn't extrapolated to a complete basis. Transition metals' outer s and p shells, and the d shells of Ga to Br and In to I, are correlated in these valence bases with no counterpoise correction, which overbinds their saddles and complexes (by up to 26 kJ/mol, or 39%, in a few tests in MP2).", "thermal_terms": "Ideal gases at 1 bar, of rigid rotors with unscaled harmonic vibrations, each in one conformer. The entropy of modes under about 100 cm⁻¹ is damped by Grimme's formula. All the methods share these terms.", "rates": "Transition-state theory from the free reactants over each saddle, with Eckart's tunnelling. That is in series with their meeting, as hard spheres 5 Å across, and with the products' parting, by detailed balance with such a meeting (or for a single product, with its falling apart at kT/h). They're forward rates, in the limit of high pressure, with any complex in a steady state. An error of 10 kJ/mol changes one eightfold at 300 °C. The shared entropies' error can be tenfold too, and isn't in the spread."}, "known_errors": ["Against measurements on small molecules, ωB97M-V missed three of our five marks. Its reaction enthalpies are off by 7 kJ/mol on average (8%) in 27 cases with no transition metal, which passed, and by 20 (24%) in 14 with one, which missed. Its 16 rates of abstraction are off threefold on average, which passed. Its 12 other rates are off twentyfold, and their changes between like cases by 106%, which missed. The worst are its only two of transition metals: Ti(NMe2)4 with NH3 is ten million times too slow, for no known reason, and Fe(CO)4 with H2, which changes spin, 20,000 times too fast. Its 20 activation energies are off by 7 kJ/mol (42%), which missed. In that order CCSD(T), which lacks that Ti case, is off by 6%, 16%, elevenfold, eightfold and 21%. Four more cases have no calculated rate. Nearly all the rates are of silanes and germanes, and none is of Mo, W, Ru, Rh or Ir, nor of an exchange between centres, a silylation, an addition to an oxo or a transfer of O.", "In 47 random cases with a rate, most of them small, a separate search from other random starts gave one over ten times higher in 1 (2%), by 300,000 times, and over ten times lower in 2.", "DFT refines only the potential's lowest saddle for a stage, unless that fails. "], "molecules": {"Cu(Me-amd)": {"spin": "singlet", "reacting_bonds": ["Cu–N 2.03 Å, order 0.47; summed over that group's 2 donor atoms, 0.94"], "charges_e": ["Cu +0.38"], "dipole_D": 0.59, "symmetry_number": 1}, "Al(CH3)3": {"spin": "singlet", "reacting_bonds": ["Al–C 1.96 Å, order 1.05"], "dipole_D": 0.01, "symmetry_number": 6}, "Cu(CH3)": {"spin": "singlet", "reacting_bonds": ["Cu–C 1.91 Å, order 1.11"], "charges_e": ["Cu +0.27"], "dipole_D": 2.47, "symmetry_number": 3}, "Al(Me-amd)(CH3)2": {"spin": "singlet", "reacting_bonds": ["Al–N 1.94 Å, order 0.64; summed over that group's 2 donor atoms, 1.28"], "charges_e": ["Al +0.49"], "dipole_D": 4.05, "symmetry_number": 2}}, "reaction_enthalpy_at_298_K_kJ_mol": {"ωB97M-V": -121.9, "PW6B95-D3(BJ)": -128.8, "PBE0-D3(BJ)": -128.3, "r²SCAN-D4": -134.7, "CCSD(T)": -116.0, "range": "18.7 kJ/mol, 15% of their mean size", "signs": "agree"}, "of_which_zero_point_kJ_mol": 4.3, "reaction_entropy_at_298_K_J_mol_K": -29.0, "ωB97M-V_reaction_free_energy_at_1_bar_kJ_mol": {"100 °C": -111.1, "200 °C": -108.2, "300 °C": -105.3, "400 °C": -102.3}, "paths": [{"whole_spin": "singlet", "tries": 64, "path": "The lowest found. A lower one may exist.", "stages": [{"no_barrier": "On the potential the free reactants can fall together into an intermediate with both the old and the new bonds with no barrier. ωB97X-D3(BJ) single points at 18 places on that approach, from +4 to -278 kJ/mol over those molecules in their lowest spins, show none over 4 kJ/mol, though one between two of them wouldn't show, and that functional and basis tend to bind more than ωB97M-V does."}, {"saddle_between": "an intermediate with both the old and the new bonds and the products' complex, by descents on the potential, whose saddle is like this one", "imaginary_mode_cm-1": "86i", "enthalpy_over_the_free_reactants_at_298_K_kJ_mol": {"ωB97M-V": -202.0, "PW6B95-D3(BJ)": -205.5, "PBE0-D3(BJ)": -211.4, "r²SCAN-D4": -240.2, "range": "38.2 kJ/mol, 18% of their mean size", "signs": "agree"}, "of_which_zero_point_kJ_mol": 9.1, "entropy_at_298_K_J_mol_K": -192.6, "parting": ["Cu–N 1.94 Å, order 0.42", "Al–C 3.81 Å, order 0.00"], "forming": ["Cu–C 1.91 Å, order 1.09", "Al–N 1.93 Å, order 0.68; summed over that group's 2 donor atoms, 0.96"], "other_bonds_between_the_two": ["Cu–Al 2.54 Å, order 0.22"], "charge_on_the_first_reactants_atoms_e": 0.32, "structure_Å": "Cu 0.00 0.00 0.00; C -0.70 -2.42 -1.28; H -1.78 -2.54 -1.11; H -0.18 -2.70 -0.36; H -0.38 -3.12 -2.07; N -0.34 -1.03 -1.60; C -0.68 -0.54 -2.80; C -1.77 -1.15 -3.65; H -2.60 -1.50 -3.03; H -2.14 -0.44 -4.39; H -1.35 -2.02 -4.18; N 0.08 0.46 -3.19; C -0.16 1.27 -4.37; H -0.08 0.68 -5.30; H -1.16 1.74 -4.35; H 0.58 2.07 -4.40; Al 1.56 0.19 -1.99; C 0.46 0.98 1.57; H -0.19 0.72 2.43; H 0.36 2.07 1.40; H 1.50 0.80 1.88; C 2.36 1.87 -1.40; H 3.00 2.30 -2.19; H 2.99 1.72 -0.51; H 1.60 2.62 -1.13; C 2.68 -1.35 -2.47; H 3.59 -1.05 -3.01; H 2.14 -2.09 -3.09; H 3.01 -1.89 -1.56"}], "lowest_complexes_found": [{"what": "an intermediate with both the old and the new bonds", "enthalpy_over_the_free_reactants_at_298_K_kJ_mol": {"ωB97M-V": -243.7, "PW6B95-D3(BJ)": -244.1, "PBE0-D3(BJ)": -250.9, "r²SCAN-D4": -272.2, "range": "28.5 kJ/mol, 11% of their mean size", "signs": "agree"}, "entropy_at_298_K_J_mol_K": -198.3, "parting": ["Cu–N 1.89 Å, order 0.65", "Al–C 2.33 Å, order 0.41"], "forming": ["Cu–C 1.95 Å, order 0.77", "Al–N 1.96 Å, order 0.63"], "other_bonds_between_the_two": ["Cu–Al 2.42 Å, order 0.28"], "charge_on_the_first_reactants_atoms_e": 0.26}]}], "rates": {"°C": [100, 200, 300, 400], "log10_rate_constant_cm3_per_molecule_and_s": {"ωB97M-V": [-9.5, -9.4, -9.4, -9.4], "PW6B95-D3(BJ)": [-9.5, -9.4, -9.4, -9.4], "PBE0-D3(BJ)": [-9.5, -9.4, -9.4, -9.4], "r²SCAN-D4": [-9.5, -9.4, -9.4, -9.4], "range": [0.0, 0.0, 0.0, 0.0]}, "ωB97M-V_log10_chance_per_collision": [0.0, 0.0, 0.0, 0.0], "ωB97M-V_limited_at_300_°C_by": "the reactants' meeting, so this is only a ceiling, and the need to line up can make the real rate far lower", "ωB97M-V_tunnelling_factor_at_the_highest_saddle": [1.0, 1.0, 1.0, 1.0]}, "doubts": ["Some of these results are doubtful; see the notes after them."], "notes_on_the_results": {"doubts": ["Its highest saddle lies below the free reactants in electronic energy, where transition-state theory overstates the rate."]}, "run_times": ["search over shapes, conformers and spins, with the learned potential OrbMol-v2, 4 runs (5 to 24 atoms): 16 to 72 s each on 4 vCPUs (AMD EPYC).", "ωB97X-D3(BJ) relaxations and vibrations, and single points in four functionals, in PySCF, 2 runs (16 to 24 atoms): 1,085 to 1,838 s each on 8 vCPUs (AMD EPYC).", "ωB97X-D3(BJ) relaxations and vibrations, and single points in four functionals, in PySCF (13 atoms): 320 s on 4 vCPUs (AMD EPYC).", "ωB97X-D3(BJ) relaxations and vibrations, and single points in four functionals, in PySCF (5 atoms): 55 s on 16 vCPUs (AMD EPYC).", "search for a reaction's path, with the learned potential OrbMol-v2 (29 atoms): 1,489 s on 16 vCPUs (AMD EPYC).", "ωB97X-D3(BJ) single points along a path, in PySCF (29 atoms): 1,227 s on 16 vCPUs (AMD EPYC).", "ωB97X-D3(BJ) saddle search and vibrations, and single points in four functionals, in PySCF (29 atoms): 2,894 s on 16 vCPUs (AMD EPYC).", "ωB97X-D3(BJ) relaxation of a complex, its vibrations, and single points in four functionals, in PySCF (29 atoms): 2,871 s on 16 vCPUs (Intel Xeon).", "CCSD(T) in a triple-zeta basis, and MP2 in that and a quadruple-zeta one, in PySCF, 2 runs (16 to 24 atoms): 3,527 to 6,710 s each on 32 vCPUs (AMD EPYC, Intel Xeon).", "CCSD(T) in a triple-zeta basis, and MP2 in that and a quadruple-zeta one, in PySCF (13 atoms): 398 s on 8 vCPUs (AMD EPYC).", "CCSD(T) in a triple-zeta basis, and MP2 in that and a quadruple-zeta one, in PySCF (5 atoms): 108 s on 4 vCPUs (AMD EPYC)."]}